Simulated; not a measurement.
{"formula": "Ba2RhN2", "space_group": "I4/mmm", "property": "magnetic ground state among collinear orders", "method": {"name": "r²SCAN", "program": "dft", "known_error": "On metals with no moment on V to Ni or in an f shell in our tests, it told rightly whether a magnet has a net moment or is an antiferromagnet in 4 of 7, gave moments to 7 of 18 that have no magnetic order, and made weak magnets' moments several times too large. Its competing phases and elements may have used one too. Put on one zero, their energies agreed within 0.13 meV per atom in nine of ten, but about one magnetic run in fifty ended in another state."}, "notes": ["The moments are spins alone, and a site's is that within a sphere whose radius is about 0.4 of its atom's shortest bond.", "The polarisation is averaged over about 0.1 eV.", "r²SCAN can give a metal moments that are too large, or that the real one lacks, and can choose the wrong order."], "caution": "Some of these results are doubtful; see the notes after them.", "structure": {"cell": {"a": 4.138, "c": 13.09}, "sites": [["Ba", "4e", 0, 0, 0.3574], ["Rh", "2a", 0, 0, 0], ["N", "4e", 0, 0, 0.1409]], "relaxed_in": "r²SCAN", "starting_structure": "a guess, made by putting other elements into a structure that a learned potential had relaxed, and scaling its cell"}, "values": {"magnetic_order": "ferromagnetic", "kind_of_order_is_decided_in_this_method": true, "net_moment_μB_per_formula_unit": 1.0, "magnetisation_T": 0.1, "site_moments_μB": {"Rh": 0.39, "N": 0.11}, "spin_polarisation_at_fermi_level_percent": 100, "whole_band_gap_of_the_insulating_spin_eV": 0.54, "list_of_orders": [{"order": "parallel spins", "energy_meV_per_magnetic_atom": 0}, {"order": "spins opposed in none of the Rh–Rh pairs at 4.12 Å, none at 4.16 Å and all at 7.17 Å", "energy_meV_per_magnetic_atom": 16.2}, {"order": "spins opposed in all of the Rh–Rh pairs at 4.12 Å, all at 4.16 Å and half at 7.17 Å", "energy_meV_per_magnetic_atom": 17.4}, {"order": "spins opposed in none of the Rh–Rh pairs at 4.12 Å, all at 4.16 Å and half at 7.17 Å", "energy_meV_per_magnetic_atom": 26}]}, "ground_state": {"method": "r²SCAN", "program": "dft", "energy_above_hull_meV_per_atom": 101}, "notes_on_the_results": {"notes": ["By their coarse meshes of k-points, the list's energies can be several meV off.", "This is the lowest state found from 15 collinear starts. The list's distances and energies, per Rh, are from rougher runs with fewer k-points, on one structure close to the final one. With the full k-points, and relaxed only where that promised a gain, the best other state (spins opposed in none of the pairs at 4.12 Å, none at 4.16 Å and half at 7.17 Å) lies 7.7 meV per Rh higher. The list leaves out further states, from +30 up.", "A distortion to a lower symmetry strains the crystal by up to 0.4%, which is averaged out in the structure that is given.", "It is a half-metal, with its gap in the minority spin.", "The ground state leaves out spin–orbit coupling, which is strong on Rh, and can change or remove the moments, and with them the order and any gap."]}}